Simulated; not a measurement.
{"formula": "Li11GeAs5", "space_group": "Cm", "property": "orbital make-up of the electronic states", "method": {"name": "r²SCAN, with Löwdin's projections of the states", "program": "our DFT code", "known_error": "In our tests on 61 crystals, our DFT code and VASP agreed within 0.05 eV on a centre and 1 point on a share nine times in ten, but another choice of orbitals often changes a share by 10 to 60% of itself, and typically moves a centre by 0.1 eV, or by 0.3 for an early metal's d and 0.7 for a metal's p."}, "notes": ["Our DFT code projects the states on free atoms' orbitals, made orthogonal by Löwdin's method, and our own script averages over energy, so counts and shares are approximate.", "A shell's centre is the mean energy of the middle 80% of its filled states, over all its element's atoms, and its marks are the means around their 10% and 90% points. Its count includes its share of the bonds, so a formally empty shell has one too.", "Energies are from the Fermi level, and states are counted down to −17 eV. A shell may have gaps between its marks, so its centre is a mean and needn't be a level. Weight in a distant band can pull a mark far out, and the centre too.", "Densities of states are of both spins, and are converged to about 5%, except beside narrow peaks and in dips. Those at the Fermi level are averaged over about 0.1 eV, so beside a steep edge they take in its tail.", "The rest of the states lies in shells that aren't named, such as most elements' outer s, or in no orbital, as between the atoms. Most metals' empty p shells aren't projected on, so their neighbours' counts and shares take in part of that weight."], "caution": "The crystal's structure or ground state is in some doubt; see the notes after the results.", "values": {"filled_shells": {"Ge 4s": {"electrons_per_atom": 1.4, "centre_eV": -9.24, "lower_mark_eV": -12.4, "upper_mark_eV": -6.3}, "Ge 4p": {"electrons_per_atom": 2.4, "centre_eV": null, "lower_mark_eV": null, "upper_mark_eV": -2.2}, "As 4s": {"electrons_per_atom": 1.7, "centre_eV": -10.18, "lower_mark_eV": -11.5, "upper_mark_eV": -7.2}, "As 4p": {"electrons_per_atom": 4.6, "centre_eV": -2.0, "lower_mark_eV": -3.9, "upper_mark_eV": -0.7}}, "states_at_the_fermi_level_per_eV_per_atom": 0.02, "mean_states_per_eV_per_atom_in_ranges_from_the_fermi_level": {"−1.5 to 0 eV": 0.36, "−0.3 to 0 eV": 0.083, "0 to 0.3 eV": 0.031, "0 to 1.5 eV": 0.079}, "shares_at_the_fermi_level_percent": {"As 4p": 80, "Ge 4p": 6, "Ge 4s": 5, "As 4s": 2, "the rest": 6}, "states_at_the_fermi_level_per_eV_per_atom_of_its_element": {"Ge 4s": 0.017, "Ge 4p": 0.022, "As 4s": 0.002, "As 4p": 0.056}}, "structure": {"cell": {"a": 14.229, "b": 4.238, "c": 10.591, "beta": 118.61}, "sites": [["Li", "2a", 0, 0, 0], ["Li", "2a", 0.0016, 0, 0.5201], ["Li", "2a", 0.1784, 0, 0.8223], ["Li", "2a", 0.1988, 0, 0.3285], ["Li", "2a", 0.3992, 0, 0.2123], ["Li", "2a", 0.5659, 0, 0.1628], ["Li", "2a", 0.6001, 0, 0.9319], ["Li", "2a", 0.5999, 0, 0.4415], ["Li", "2a", 0.789, 0, 0.7297], ["Li", "2a", 0.7998, 0, 0.2482], ["Li", "2a", 0.816, 0, 0.0151], ["Ge", "2a", 0.4064, 0, 0.6509], ["As", "2a", 0.0027, 0, 0.2658], ["As", "2a", 0.2018, 0, 0.0861], ["As", "2a", 0.3898, 0, 0.8735], ["As", "2a", 0.5851, 0, 0.6783], ["As", "2a", 0.8055, 0, 0.5008]], "relaxed_in": "r²SCAN", "starting_structure": "a guess, made by putting other elements into another crystal's structure, and relaxing or resizing it with learned potentials"}, "ground_state": {"method": "r²SCAN", "program": "our DFT code", "energy_above_hull_meV_per_atom": 14, "magnetic_order": "none"}, "notes_on_the_results": {"notes": ["Part of Ge 4p lies far down, among the s bands, which pull its lower mark down to −10.7 eV, and can pull its centre too, which comes out at −4.73 eV, so neither is given as a value.", "Within 1.5 eV of the Fermi level the density of states, per eV and atom and averaged over about 0.1 eV, is highest (0.65) at −1.45 eV. It stays above half of that from −2.93 to −0.58 eV, which reaches beyond those 1.5 eV. Within 1.5 eV of the Fermi level it is lowest (0.014) at +0.05 eV.", "The remaining notes are on the crystal's structure and ground state.", "The ground state's bands, in r²SCAN, touch or overlap only slightly, and that functional can close a real gap."]}, "run_times": {"this_property": ["Our DFT code, r²SCAN single point with density of states (17 atoms, 9×9×9 k-mesh, 17×17×17 k-mesh for the density of states): 4.8 min on 16 vCPUs (AMD EPYC)."]}}